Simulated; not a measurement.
{"material": "Pm-3m ThRh₃(110) on Pbca PdS₂(001)", "family": "metals on semiconductors and insulators", "design": {"substrate": "PdS2", "film": "ThRh3", "fit": 1}, "method": "One abrupt interface between two stoichiometric slabs in vacuum, at 0 K, with the film strained to the substrate. Indices are on the axes of each space group's standard setting. Each crystal was relaxed beforehand in r²SCAN+rVV10 in VASP. The learned potential PET-MAD ranked its faces and endings, and with D3 chose the arrangement, and but for magnetic metals and some other magnets set the film's thinning and inner displacements and each slab's far face, which DFT holds as they are. r²SCAN+rVV10 in our DFT code (PAW, 480 eV, dipole correction) relaxed up to 6 Å on each side of the interface, and the same atoms of each slab alone, for up to three pairs of endings. The values are those of the pair with the highest work of separation less the cost of its two cuts, which is the potential's less what the bare slabs gain in DFT. Band edges are those of the unstrained bulk crystals in HSE06, plus any spin–orbit shift from r²SCAN in VASP, lined up by the atoms' potentials in each slab's middle, and followed to the interface along any field there.", "check_against_measurements": {"summary": "The barriers were compared with published measurements on 249 pairs, whatever face was measured and with a pair's two barriers related by its measured gap, and were 0.45 eV off for electrons and 0.53 for holes (root mean square), with the largest misses on wide gaps. Their differences between two substrates under one metal beat predicting none, though for electrons only narrowly without the gaps of over 5 eV, but those between two metals on one substrate didn't: they were 0.44 eV off against 0.38, though 70% of those measured at 0.2 eV or more had the right sign. The works were compared with those of 62 pairs, mostly from liquid drops on ceramics or glass and then raised by 28% (the median by which the solid metals' calculated surface energies exceed their liquids' measured surface tensions), and were 0.76 J/m² too high on average, most of all on nitrides, SiC and diamond, and their differences were worse than predicting none (1.04 against 0.54 J/m²). The dipole is unchecked. Where two metals' barriers were calculated to differ by 0.65 eV or more, the measured difference was typically a third of that, so a ranking of metals is the calculation's, and may not hold in real contacts. The 25 electron barriers that were calculated at 0.6 eV or less, with 1.5 eV or more for holes, were 0.5 eV too low on average. About a fifth of the library was added after this comparison: most of its magnets, ordered alloys and semimetals, every crystal of over 24 atoms, and those with Pr, Nd or a noble gas. Eleven electron barriers with those metals, seven of them Cr's, were then 0.77 eV off, or 0.43 without Cr on BN, which was 2.2 eV too low. Three more were stopped unfinished.", "properties": {"electron barrier": {"bar": "missed, with an error in a change of substrate of 0.63 eV, against a bar of 0.40 and 1.31 for predicting no change", "least_change_taken_as_resolved": "0.65 eV"}, "hole barrier": {"bar": "missed, with an error in a change of substrate of 0.80 eV, against a bar of 0.40 and 1.71 for predicting no change", "least_change_taken_as_resolved": "0.8 eV"}}, "failed": {"a barrier's change between two metals on one substrate": "an error of 0.44 eV, against a bar of 0.40 and 0.38 for predicting no change", "work of separation": "an error in a change of 1.04 J/m², against a bar of 0.45 and 0.54 for predicting no change"}}, "known_limit": "Against measurements of liquid metals on crystals with a gap, this method's works of separation did worse than predicting no change. They are those of ideal, clean faces, and can be many times the measured ones, above all on diamond, SiC and nitrides.", "warnings": ["Nothing tests how far the two crystals would react in time, or whether this interface could be grown. Other faces, endings or oxygen contents can give very different values."], "caution": "Some of these results are doubtful; see the notes after them.", "substrate": {"formula": "PdS2", "space_group": "Pbca", "lattice_lengths_A": [5.48, 5.559, 7.543], "face": "(001)", "cells_in_the_ending": 1, "outer_planes_before_relaxing": "S₂, Pd₂ at 0.6 Å, S₂ at 1.2 Å", "on_the_relaxed_bare_face": "each element's outermost atom lies at a depth of 0.0 Å for S and 0.7 Å for Pd", "hse06_gap_eV": 0.91, "r2scan_rvv10_gap_without_spin_orbit_coupling_eV": 0.12, "spin_orbit_coupling_included": true, "bare_ionisation_energy_eV": 5.36, "bare_electron_affinity_eV": 4.45}, "film": {"formula": "ThRh3", "space_group": "Pm-3m", "lattice_lengths_A": [4.095, 4.095, 4.095], "face": "(110)", "cells_in_the_ending": 1, "outer_planes_before_relaxing": "Rh₂, ThRh at 1.4 Å, Rh₂ at 2.9 Å", "on_the_relaxed_bare_face": "each element's outermost atom lies at a depth of 0.0 Å for Rh and 1.0 Å for Th", "note": "The lattice lengths are the unstrained crystal's, and the bare levels the strained film's.", "bare_work_function_eV": 4.29}, "fit": "4 cells of ThRh₃(110) on 3 of PdS₂(001), with [1-10] along [010], in 91.4 Å² and 172 atoms; the film is strained by +0.4% and −4.0% in the plane and +1.7% along its normal", "values": {"electron_barrier_eV": 0.36, "hole_barrier_eV": 0.54, "work_of_separation_J_per_m2": 2.05, "shortest_distance_across_A": 2.29, "interface_dipole_eV": -0.52}, "standard_errors": {"work_of_separation_J_per_m2": 0.02, "electron_barrier_eV": 0.21, "hole_barrier_eV": 0.21, "interface_dipole_eV": 0.32, "shortest_distance_across_A": 0.01}, "definitions": {"electron_barrier_eV": "The substrate's conduction edge less the Fermi level.", "hole_barrier_eV": "The Fermi level less the substrate's valence edge.", "work_of_separation_J_per_m2": "The energy to part the interface into two relaxed slabs, with the film still strained.", "shortest_distance_across_A": "The shortest distance between an atom of the substrate and one of the film.", "interface_dipole_eV": "How far joining raises the film's levels against the substrate's, from where a common vacuum level puts them.", "standard_errors": "Rough allowances for tied endings, a field in a slab, charge in r²SCAN's bands or a semimetal's gap on the k-mesh. They aren't statistical, and leave out the method's own error."}, "search": ["the learned potential PET-MAD, with D3's dispersion, relaxed 32 placings of 3 pairs of endings, and has a work of separation of 2.07 J/m² for this one", "PdS₂ ends, before relaxing and in one cell of its face, in S₂, Pd₂ at 0.6 Å, S₂ at 1.2 Å", "ThRh₃ ends, before relaxing and in one cell of its face, in Rh₂, ThRh at 1.4 Å, Rh₂ at 2.9 Å"], "other_endings": ["in the same DFT with ThRh₃ ending in Rh, ThRh at 1.4 Å, Rh₂ at 2.9 Å (the cut goes through a plane of Rh₂, and leaves it partly filled, with Rh), which ranks 0.03 J/m² behind: electron barrier 0.49 eV, hole barrier 0.41 eV, dipole −1.03 eV and work of separation 2.02 J/m², with a bare work function of 3.91 eV for ThRh₃ and Rh–S nearest across (its joined cell's furthest atom, of Rh, moved 1.77 Å; less sure, for charge in r²SCAN's own bands, a rearranged joined cell and a rearranged bare slab)", "another pair of endings ties with the first, in this ranking or in the potential's alone, so its values could have come first"], "bonding": "shortest distance across 2.29 Å (Rh–S, the film's atom first); contacts within 1.17 times their covalent radii and 0.7 Å of both atoms' shortest: Rh–S 18.6 per nm² at 2.29–2.72 Å, Rh–Pd 6.6 per nm² at 2.74–2.97 Å, Th–S 1.1 per nm² at 2.87 Å, Th–Pd 1.1 per nm² at 3.48 Å", "structure": {"cell_A": [[0.0, 5.559, 0.0], [-16.44, 0.0, 0.0], [0.0, 0.0, 44.8]], "symbols": "S S Pd Pd S S S S Pd Pd S S S S Pd Pd S S S S Pd Pd S S S S Pd Pd S S S S Pd Pd S S S S Pd Pd S S S S Pd Pd S S S S Pd Pd S S S S Pd Pd S S S S Pd Pd S S S S Pd Pd S S S S Pd Pd S S S S Pd Pd S S S S Pd Pd S S S S Pd Pd S S S S Pd Pd S S S S Pd Pd S S Th Rh Rh Rh Th Rh Rh Rh Th Rh Rh Rh Th Rh Rh Rh Th Rh Rh Rh Th Rh Rh Rh Th Rh Rh Rh Th Rh Rh Rh Th Rh Rh Rh Th Rh Rh Rh Th Rh Rh Rh Th Rh Rh Rh Th Rh Rh Rh Th Rh Rh Rh Th Rh Rh Rh Th Rh Rh Rh", "substrate_atoms": 108, "positions_from_the_learned_potential_A": [[-6.05, 4.93, 6.51], [-7.65, 2.15, 6.51], [-8.21, 5.54, 7.15], [-10.97, 2.76, 7.16], [-10.38, 0.6, 7.74], [-8.8, 3.38, 7.74], [-7.64, 0.61, 10.25], [-6.06, 3.39, 10.25], [-10.96, 0.0, 10.86], [-8.22, 2.78, 10.86], [-8.79, 4.95, 11.47], [-10.39, 2.17, 11.47], [-6.05, 4.95, 14.01], [-7.65, 2.17, 14.01], [-8.22, 0.0, 14.63], [-10.96, 2.78, 14.63], [-10.39, 0.61, 15.24], [-8.79, 3.39, 15.24], [-7.65, 0.61, 17.78], [-6.05, 3.39, 17.78], [-10.96, 0.0, 18.4], [-8.22, 2.78, 18.4], [-8.79, 4.95, 19.02], [-10.39, 2.17, 19.02], [-6.05, 4.95, 21.55], [-7.65, 2.17, 21.55], [-8.22, 5.56, 22.2], [-10.97, 2.77, 22.2], [-10.4, 0.6, 22.83], [-8.8, 3.38, 22.8], [-7.48, 0.51, 25.04], [-5.92, 3.32, 25.02], [-10.81, 0.03, 25.56], [-8.01, 2.66, 25.76], [-8.67, 4.84, 26.3], [-10.01, 1.93, 26.86], [-0.57, 4.93, 6.51], [-2.17, 2.15, 6.51], [-2.73, 5.54, 7.15], [-5.49, 2.76, 7.16], [-4.9, 0.6, 7.74], [-3.32, 3.38, 7.74], [-2.16, 0.61, 10.25], [-0.58, 3.39, 10.25], [-5.48, 0.0, 10.86], [-2.74, 2.78, 10.86], [-3.31, 4.95, 11.47], [-4.91, 2.17, 11.47], [-0.57, 4.95, 14.01], [-2.17, 2.17, 14.01], [-2.74, 0.0, 14.63], [-5.48, 2.78, 14.63], [-4.91, 0.61, 15.24], [-3.31, 3.39, 15.24], [-2.17, 0.61, 17.78], [-0.57, 3.39, 17.78], [-5.48, 0.0, 18.4], [-2.74, 2.78, 18.4], [-3.31, 4.95, 19.02], [-4.91, 2.17, 19.02], [-0.57, 4.95, 21.55], [-2.17, 2.17, 21.55], [-2.73, 0.0, 22.15], [-5.49, 2.79, 22.16], [-4.89, 0.62, 22.74], [-3.32, 3.39, 22.75], [-2.18, 0.58, 24.94], [-0.57, 3.32, 24.99], [-5.38, 5.44, 25.74], [-2.68, 2.71, 25.7], [-3.25, 4.88, 26.4], [-4.74, 2.02, 26.57], [-11.53, 4.93, 6.51], [-13.13, 2.15, 6.51], [-13.69, 5.54, 7.15], [-0.01, 2.76, 7.16], [-15.86, 0.6, 7.74], [-14.28, 3.38, 7.74], [-13.12, 0.61, 10.25], [-11.54, 3.39, 10.25], [0.0, 0.0, 10.86], [-13.7, 2.78, 10.86], [-14.27, 4.95, 11.47], [-15.87, 2.17, 11.47], [-11.53, 4.95, 14.01], [-13.13, 2.17, 14.01], [-13.7, 0.0, 14.63], [0.0, 2.78, 14.63], [-15.87, 0.61, 15.24], [-14.27, 3.39, 15.24], [-13.13, 0.61, 17.78], [-11.53, 3.39, 17.78], [0.0, 0.0, 18.4], [-13.7, 2.78, 18.4], [-14.27, 4.95, 19.02], [-15.87, 2.17, 19.02], [-11.53, 4.95, 21.55], [-13.13, 2.17, 21.55], [-13.7, 5.55, 22.15], [-0.0, 2.78, 22.18], [-15.84, 0.61, 22.77], [-14.27, 3.39, 22.8], [-13.0, 0.7, 25.9], [-11.69, 3.47, 25.28], [-0.11, 5.49, 25.71], [-13.81, 2.81, 25.92], [-14.69, 4.75, 26.96], [-15.96, 2.06, 26.52], [-14.23, 4.91, 38.29], [-14.23, 2.13, 38.22], [-16.29, 0.72, 36.91], [-16.29, 3.53, 36.91], [-14.24, 2.13, 35.4], [-14.24, 4.91, 35.42], [-16.29, 3.52, 33.92], [-16.29, 0.74, 33.92], [-14.26, 4.92, 32.43], [-14.23, 2.13, 32.44], [-16.26, 0.77, 31.03], [-16.24, 3.5, 30.99], [-14.07, 2.15, 29.41], [-13.87, 4.89, 29.11], [-16.27, 3.55, 28.23], [-16.21, 0.63, 28.33], [-1.9, 4.91, 38.29], [-1.9, 2.13, 38.22], [-3.96, 0.72, 36.91], [-3.96, 3.53, 36.91], [-1.91, 2.13, 35.4], [-1.91, 4.91, 35.42], [-3.96, 3.52, 33.92], [-3.96, 0.74, 33.92], [-1.9, 4.9, 32.46], [-1.9, 2.13, 32.47], [-4.0, 0.75, 31.0], [-3.99, 3.5, 31.01], [-1.93, 2.08, 29.56], [-1.88, 4.86, 29.58], [-3.94, 3.42, 28.21], [-3.95, 0.47, 28.26], [-6.01, 4.91, 38.29], [-6.02, 2.13, 38.22], [-8.07, 0.72, 36.91], [-8.07, 3.53, 36.91], [-6.02, 2.13, 35.4], [-6.02, 4.91, 35.42], [-8.07, 3.52, 33.92], [-8.07, 0.74, 33.92], [-6.0, 4.91, 32.47], [-6.02, 2.13, 32.46], [-8.08, 0.74, 31.0], [-8.05, 3.52, 31.06], [-6.11, 2.1, 29.45], [-6.08, 4.91, 29.52], [-8.16, 3.71, 28.3], [-8.33, 0.8, 28.1], [-10.12, 4.91, 38.29], [-10.12, 2.13, 38.22], [-12.18, 0.72, 36.91], [-12.18, 3.53, 36.91], [-10.13, 2.13, 35.4], [-10.13, 4.91, 35.42], [-12.18, 3.52, 33.92], [-12.18, 0.74, 33.92], [-10.13, 4.93, 32.5], [-10.13, 2.14, 32.54], [-12.22, 0.74, 30.97], [-12.21, 3.54, 31.0], [-10.15, 2.2, 29.75], [-10.18, 4.95, 29.56], [-11.62, 3.57, 27.62], [-11.96, 0.68, 27.95]], "relaxed_positions_A": [[-6.05, 4.93, 6.51], [-7.65, 2.15, 6.51], [-8.21, 5.54, 7.15], [-10.97, 2.76, 7.16], [-10.38, 0.6, 7.74], [-8.8, 3.38, 7.74], [-7.64, 0.61, 10.25], [-6.06, 3.39, 10.25], [-10.96, 0.0, 10.86], [-8.22, 2.78, 10.86], [-8.79, 4.95, 11.47], [-10.39, 2.17, 11.47], [-6.05, 4.95, 14.01], [-7.65, 2.17, 14.01], [-8.22, 0.0, 14.63], [-10.96, 2.78, 14.63], [-10.39, 0.61, 15.24], [-8.79, 3.39, 15.24], [-7.65, 0.61, 17.78], [-6.05, 3.39, 17.78], [-10.96, 0.0, 18.4], [-8.22, 2.78, 18.4], [-8.79, 4.95, 19.02], [-10.39, 2.17, 19.02], [-6.05, 4.95, 21.55], [-7.65, 2.17, 21.55], [-8.22, 5.56, 22.22], [-10.97, 2.77, 22.21], [-10.41, 0.6, 22.86], [-8.8, 3.38, 22.81], [-7.44, 0.62, 24.95], [-5.89, 3.43, 24.9], [-10.79, 0.12, 25.55], [-8.0, 2.8, 25.57], [-8.63, 4.94, 26.22], [-9.82, 2.04, 26.97], [-0.57, 4.93, 6.51], [-2.17, 2.15, 6.51], [-2.73, 5.54, 7.15], [-5.49, 2.76, 7.16], [-4.9, 0.6, 7.74], [-3.32, 3.38, 7.74], [-2.16, 0.61, 10.25], [-0.58, 3.39, 10.25], [-5.48, 0.0, 10.86], [-2.74, 2.78, 10.86], [-3.31, 4.95, 11.47], [-4.91, 2.17, 11.47], [-0.57, 4.95, 14.01], [-2.17, 2.17, 14.01], [-2.74, 0.0, 14.63], [-5.48, 2.78, 14.63], [-4.91, 0.61, 15.24], [-3.31, 3.39, 15.24], [-2.17, 0.61, 17.78], [-0.57, 3.39, 17.78], [-5.48, 0.0, 18.4], [-2.74, 2.78, 18.4], [-3.31, 4.95, 19.02], [-4.91, 2.17, 19.02], [-0.57, 4.95, 21.55], [-2.17, 2.17, 21.55], [-2.72, 0.01, 22.18], [-5.5, 2.79, 22.19], [-4.89, 0.62, 22.74], [-3.32, 3.39, 22.76], [-2.22, 0.62, 24.93], [-0.6, 3.34, 24.98], [-5.38, 5.52, 25.71], [-2.71, 2.75, 25.71], [-3.26, 4.9, 26.44], [-4.77, 2.04, 26.66], [-11.53, 4.93, 6.51], [-13.13, 2.15, 6.51], [-13.69, 5.54, 7.15], [-0.01, 2.76, 7.16], [-15.86, 0.6, 7.74], [-14.28, 3.38, 7.74], [-13.12, 0.61, 10.25], [-11.54, 3.39, 10.25], [0.0, 0.0, 10.86], [-13.7, 2.78, 10.86], [-14.27, 4.95, 11.47], [-15.87, 2.17, 11.47], [-11.53, 4.95, 14.01], [-13.13, 2.17, 14.01], [-13.7, 0.0, 14.63], [0.0, 2.78, 14.63], [-15.87, 0.61, 15.24], [-14.27, 3.39, 15.24], [-13.13, 0.61, 17.78], [-11.53, 3.39, 17.78], [0.0, 0.0, 18.4], [-13.7, 2.78, 18.4], [-14.27, 4.95, 19.02], [-15.87, 2.17, 19.02], [-11.53, 4.95, 21.55], [-13.13, 2.17, 21.55], [-13.7, 5.55, 22.16], [-0.01, 2.78, 22.21], [-15.85, 0.6, 22.8], [-14.26, 3.39, 22.81], [-12.96, 0.74, 25.93], [-11.69, 3.52, 25.35], [-0.11, 5.52, 25.64], [-13.81, 2.84, 26.02], [-14.74, 4.76, 26.99], [-15.99, 2.09, 26.52], [-14.25, 4.88, 38.32], [-14.25, 2.09, 38.25], [-16.31, 0.68, 36.94], [-16.31, 3.5, 36.94], [-14.26, 2.1, 35.43], [-14.25, 4.87, 35.45], [-16.31, 3.48, 33.94], [-16.31, 0.7, 33.94], [-14.29, 4.88, 32.46], [-14.25, 2.1, 32.45], [-16.28, 0.73, 30.99], [-16.28, 3.46, 30.99], [-14.04, 2.11, 29.42], [-13.85, 4.87, 29.12], [-16.26, 3.58, 28.27], [-16.21, 0.66, 28.29], [-1.92, 4.88, 38.32], [-1.92, 2.09, 38.25], [-3.98, 0.68, 36.94], [-3.98, 3.5, 36.94], [-1.93, 2.1, 35.43], [-1.92, 4.87, 35.45], [-3.98, 3.48, 33.94], [-3.98, 0.7, 33.94], [-1.92, 4.87, 32.48], [-1.93, 2.09, 32.51], [-4.01, 0.71, 31.01], [-4.01, 3.47, 31.0], [-1.94, 2.05, 29.58], [-1.88, 4.84, 29.57], [-3.93, 3.47, 28.24], [-3.98, 0.54, 28.27], [-6.03, 4.88, 38.32], [-6.03, 2.09, 38.25], [-8.09, 0.68, 36.94], [-8.09, 3.5, 36.94], [-6.04, 2.1, 35.43], [-6.03, 4.87, 35.45], [-8.09, 3.48, 33.94], [-8.09, 0.7, 33.94], [-6.02, 4.87, 32.49], [-6.03, 2.09, 32.48], [-8.08, 0.71, 31.05], [-8.06, 3.49, 31.04], [-6.13, 2.09, 29.46], [-6.11, 4.87, 29.51], [-8.28, 3.53, 28.2], [-8.31, 0.63, 28.17], [-10.14, 4.88, 38.32], [-10.14, 2.09, 38.25], [-12.2, 0.68, 36.94], [-12.2, 3.5, 36.94], [-10.15, 2.1, 35.43], [-10.14, 4.87, 35.45], [-12.2, 3.48, 33.94], [-12.2, 0.7, 33.94], [-10.14, 4.87, 32.52], [-10.14, 2.09, 32.6], [-12.22, 0.7, 31.03], [-12.22, 3.52, 31.03], [-10.17, 2.11, 29.81], [-10.18, 4.9, 29.6], [-11.6, 3.54, 27.7], [-11.92, 0.64, 27.99]], "largest_force_eV_per_A": 0.061}, "notes_on_the_results": {"warnings": ["The Fermi level has reached r²SCAN's own valence band, whose carriers hold it back, so the barriers are less sure. The edges are read just behind the relaxed atoms."]}, "run_times": ["structure search with the learned potential PET-MAD and D3 (172 atoms): 341 s on 16 vCPUs (AMD EPYC).", "r²SCAN+rVV10 potentials and edges of a bulk crystal in our DFT code (12 atoms): 5 s on 16 vCPUs (AMD EPYC).", "HSE06 band edges of a bulk crystal in our DFT code (12 atoms): 8 s on 16 vCPUs (AMD EPYC).", "r²SCAN+rVV10 relaxation of a slab in our DFT code, 5 runs (64 to 172 atoms): 184 to 2,675 s each on 16 vCPUs (Intel Xeon).", "r²SCAN+rVV10 single point of a slab in our DFT code, 5 runs (64 to 172 atoms): 84 to 623 s each on 16 vCPUs (AMD EPYC, Intel Xeon)."]}